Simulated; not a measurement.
{"reaction": "TaBr5 + Si2H6 → TaHBr4 + SiH3SiH2Br", "what": "Exchange of ligands in the gas: Br on Ta changes places with H on the Si of Si2H6.", "about": "One reaction of two uncharged molecules in the gas. The first is a precursor for atomic layer or chemical vapour deposition, a fragment of one or the product of its earlier exchanges, and the other a co-reactant, etchant, by-product or radical that it may meet. Such reactions run where doses overlap, and are only analogues of those on a surface. The reaction was listed by rule, so the same pair may react faster in another way, and its molecules may never have been made. Each is taken as a monomer, though some, such as BH3 and many of Al's, dimerise. Formulas show which atoms are joined, and no multiple bonds.", "method": {"program": "PySCF 2.15.1, in Gaussian basis sets with density fitting. Elements beyond Kr have scalar-relativistic core potentials, and lighter ones no relativity.", "search": "The learned potential OrbMol-v2 searched each molecule's shapes, conformers and spins. It sought the path from random guesses with the bonds half made, and by drawing the free molecules together, and followed each saddle down on both sides. Isomers of one complex are taken to interconvert freely.", "structures": "The lowest few forms of each molecule and the lowest path's saddles were relaxed in ωB97X-D3(BJ), in def2-TZVP with def2-SVP on C and H. So were that path's intermediates, and the reactants' complex and the deepest one where the potential binds them by over 34 kJ/mol, in one whole spin. That functional also gave the harmonic vibrations (by finite differences), the dipoles, the Mayer bond orders and the Hirshfeld charges, whose free atoms are spherical, spin-restricted Hartree–Fock ones.", "energies": "Single points on those structures in def2-TZVPD, with no counterpoise correction. ωB97M-V is the main method, and each molecule has the spin that is lowest in it. Open shells are unrestricted, and so is a singlet saddle, pair's complex or molecule with a partly filled d shell, where ωB97X-D3(BJ) finds that lower. Those states were tested for stability only in that functional, from which the others start. The d⁰ molecules of Cr, Ru and Os were tested too, unless a doubt says otherwise, but are taken as open shells only where all four functionals prefer that by 8 kJ/mol or more, since exact exchange favours it. Other singlet molecules are restricted and untested. r²SCAN has no exact exchange, and usually puts barriers too low. Spin–orbit coupling is left out, but for the levels of free O, OH and halogen atoms, which are from separate first-order PBE0 runs in our DFT code.", "CCSD(T)": "On restricted Hartree–Fock orbitals with a frozen core, in def2-TZVPP, plus MP2's change on going to def2-QZVPP. It isn't extrapolated to a complete basis. Transition metals' outer s and p shells, and the d shells of Ga to Br and In to I, are correlated in these valence bases with no counterpoise correction, which overbinds their saddles and complexes (by up to 26 kJ/mol, or 39%, in a few tests in MP2).", "thermal_terms": "Ideal gases at 1 bar, of rigid rotors with unscaled harmonic vibrations, each in one conformer. The entropy of modes under about 100 cm⁻¹ is damped by Grimme's formula. All the methods share these terms.", "rates": "Transition-state theory from the free reactants over each saddle, with Eckart's tunnelling. That is in series with their meeting, as hard spheres 5 Å across, and with the products' parting, by detailed balance with such a meeting (or for a single product, with its falling apart at kT/h). They're forward rates, in the limit of high pressure, with any complex in a steady state. An error of 10 kJ/mol changes one eightfold at 300 °C. The shared entropies' error can be tenfold too, and isn't in the spread."}, "known_errors": ["Against measurements on small molecules, ωB97M-V missed three of our five marks. Its reaction enthalpies are off by 7 kJ/mol on average (8%) in 27 cases with no transition metal, which passed, and by 20 (24%) in 14 with one, which missed. Its 16 rates of abstraction are off threefold on average, which passed. Its 12 other rates are off twentyfold, and their changes between like cases by 106%, which missed. The worst are its only two of transition metals: Ti(NMe2)4 with NH3 is ten million times too slow, for no known reason, and Fe(CO)4 with H2, which changes spin, 20,000 times too fast. Its 20 activation energies are off by 7 kJ/mol (42%), which missed. In that order CCSD(T), which lacks that Ti case, is off by 6%, 16%, elevenfold, eightfold and 21%. Four more cases have no calculated rate. Nearly all the rates are of silanes and germanes, and none is of Mo, W, Ru, Rh or Ir, nor of an exchange between centres, a silylation, an addition to an oxo or a transfer of O.", "In 47 random cases with a rate, most of them small, a separate search from other random starts gave one over ten times higher in 1 (2%), by 300,000 times, and over ten times lower in 2.", "DFT refines only the potential's lowest saddle for a stage, unless that fails. "], "molecules": {"TaBr5": {"spin": "singlet", "reacting_bonds": ["Ta–Br 2.46 Å, order 1.15"], "charges_e": ["Ta +0.48"], "dipole_D": 0.01, "symmetry_number": 6}, "Si2H6": {"spin": "singlet", "reacting_bonds": ["Si–H 1.49 Å, order 0.95"], "charges_e": ["Si +0.20"], "dipole_D": 0.0, "symmetry_number": 6}, "TaHBr4": {"spin": "singlet", "reacting_bonds": ["Ta–H 1.72 Å, order 0.95"], "charges_e": ["Ta +0.47"], "dipole_D": 0.52, "symmetry_number": 2}, "SiH3SiH2Br": {"spin": "singlet", "reacting_bonds": ["Si–Br 2.23 Å, order 1.11"], "charges_e": ["Si +0.22"], "dipole_D": 1.51, "symmetry_number": 1}}, "reaction_enthalpy_at_298_K_kJ_mol": {"ωB97M-V": 22.4, "PW6B95-D3(BJ)": 34.0, "PBE0-D3(BJ)": 28.9, "r²SCAN-D4": 34.0, "CCSD(T)": 31.3, "range": "11.6 kJ/mol, 39% of their mean size", "signs": "agree"}, "of_which_zero_point_kJ_mol": 2.5, "reaction_entropy_at_298_K_J_mol_K": 29.7, "ωB97M-V_reaction_free_energy_at_1_bar_kJ_mol": {"100 °C": 11.4, "200 °C": 8.5, "300 °C": 5.7, "400 °C": 2.8}, "paths": [{"whole_spin": "singlet", "tries": 192, "path": "The lowest found. A lower one may exist.", "stages": [{"saddle_between": "the reactants' complex and the products' complex, by descents in DFT", "imaginary_mode_cm-1": "145i", "enthalpy_over_the_free_reactants_at_298_K_kJ_mol": {"ωB97M-V": 64.2, "PW6B95-D3(BJ)": 58.5, "PBE0-D3(BJ)": 57.6, "r²SCAN-D4": 71.1, "range": "13.5 kJ/mol, 21% of their mean size", "signs": "agree"}, "of_which_zero_point_kJ_mol": 5.1, "entropy_at_298_K_J_mol_K": -163.0, "parting": ["Ta–Br 2.71 Å, order 0.53", "Si–H 1.80 Å, order 0.30"], "forming": ["Ta–H 1.80 Å, order 0.59", "Si–Br 2.45 Å, order 0.68"], "other_bonds_between_the_two": ["Ta–Si 3.28 Å, order 0.17"], "charge_on_the_first_reactants_atoms_e": 0.04, "structure_Å": "Ta 0.00 0.00 0.00; Br 0.41 2.47 -1.04; Br 2.11 -0.47 -1.10; Br -0.68 -2.08 1.01; Br 0.80 0.92 2.12; Br -1.53 -0.31 -1.91; Si -1.94 2.63 -0.34; H -1.32 1.14 0.46; H -3.14 1.76 -0.25; H -1.74 3.37 0.92; Si -2.36 3.99 -2.19; H -1.37 5.10 -2.23; H -2.22 3.17 -3.41; H -3.74 4.55 -2.12"}]}], "rates": {"°C": [100, 200, 300, 400], "log10_rate_constant_cm3_per_molecule_and_s": {"ωB97M-V": [-24.0, -22.0, -20.7, -19.7], "PW6B95-D3(BJ)": [-23.2, -21.4, -20.2, -19.3], "PBE0-D3(BJ)": [-23.1, -21.3, -20.1, -19.2], "r²SCAN-D4": [-25.0, -22.8, -21.3, -20.3], "range": [1.9, 1.5, 1.2, 1.1]}, "ωB97M-V_log10_chance_per_collision": [-14.5, -12.5, -11.2, -10.3], "ωB97M-V_limited_at_300_°C_by": "a saddle", "ωB97M-V_tunnelling_factor_at_the_highest_saddle": [1.0, 1.0, 1.0, 1.0]}, "run_times": ["search over shapes, conformers and spins, with the learned potential OrbMol-v2, 4 runs (6 to 8 atoms): 16 to 25 s each on 4 vCPUs (AMD EPYC, Intel Xeon).", "ωB97X-D3(BJ) relaxations and vibrations, and single points in four functionals, in PySCF, 2 runs (6 atoms): 645 to 1,615 s each on 8 vCPUs (AMD EPYC).", "ωB97X-D3(BJ) relaxations and vibrations, and single points in four functionals, in PySCF, 2 runs (8 atoms): 60 to 182 s each on 4 vCPUs (AMD EPYC).", "search for a reaction's path, with the learned potential OrbMol-v2, 2 runs (14 atoms): 218 to 691 s each on 16 vCPUs (AMD EPYC, Intel Xeon).", "ωB97X-D3(BJ) saddle search and vibrations, and single points in four functionals, in PySCF (14 atoms): 7,544 s on 16 vCPUs (AMD EPYC).", "CCSD(T) in a triple-zeta basis, and MP2 in that and a quadruple-zeta one, in PySCF (6 atoms): 2,667 s on 32 vCPUs (AMD EPYC).", "CCSD(T) in a triple-zeta basis, and MP2 in that and a quadruple-zeta one, in PySCF (8 atoms): 59 s on 4 vCPUs (AMD EPYC).", "CCSD(T) in a triple-zeta basis, and MP2 in that and a quadruple-zeta one, in PySCF (6 atoms): 1,261 s on 16 vCPUs (AMD EPYC).", "CCSD(T) in a triple-zeta basis, and MP2 in that and a quadruple-zeta one, in PySCF (8 atoms): 141 s on 8 vCPUs (Intel Xeon)."]}